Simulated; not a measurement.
{"series": "Ordered monolayers: R = dodecyl; bare RuAl(110); 5.32 molecules per nm²", "what_changes": "the head", "about": "These values are gathered from the members' own records, and the series may have further members that aren't given here. A pair of members is compared in the methods that have both. The methods disagree on it if two put it in opposite orders, each by more than any stated margin, and it's otherwise too close to tell if one is within that margin. Signs are counted likewise. A percentage is null where the mean size is within the margin. Agreement between methods doesn't show that they're right.", "quantities": [{"quantity": "the energy of the equation, per molecule, in eV", "methods_and_checks": ["Plane-wave PAW DFT in VASP 6.6.1, at 0 K with no vibrations. rev-vdW-DF2 relaxed the structures, and r²SCAN+rVV10, optB88-vdW and BEEF-vdW are single points on those. These calculations missed our marks against measured monolayers, as their changes of work function are off by 69 to 87%, mostly too negative, and their energies are unchecked. A second, harder search of 55 random layers found a packing over 0.1 eV lower for 3 of them, by up to 0.3 eV (16%). It moved their changes of work function, which depend strongly on the packing, by about 0.14 eV (12%) on average, and by up to 1.6 eV."], "members": [{"member": "R–COOH → RCOO* + ½ H₂", "rev-vdW-DF2": -2.3, "r²SCAN+rVV10": -2.41, "optB88-vdW": -2.82, "BEEF-vdW": -1.58}, {"member": "R–C≡CH → RCC* + ½ H₂", "rev-vdW-DF2": -2.93, "r²SCAN+rVV10": -3.13, "optB88-vdW": -3.19, "BEEF-vdW": -2.13}, {"member": "R–NH₂ → RNH₂*", "rev-vdW-DF2": -1.84, "r²SCAN+rVV10": -1.95, "optB88-vdW": -2.24, "BEEF-vdW": -1.25}, {"member": "R–OH → RO* + ½ H₂", "rev-vdW-DF2": -1.89, "r²SCAN+rVV10": -1.91, "optB88-vdW": -2.36, "BEEF-vdW": -1.33}, {"member": "R–SH → RS* + ½ H₂", "rev-vdW-DF2": -2.93, "r²SCAN+rVV10": -3.05, "optB88-vdW": -3.28, "BEEF-vdW": -2.26}], "agreement": {"margin": 0.1, "all methods": {"on_each_member's_sign": {"agree": 5, "disagree": 0}, "on_each_pair's_order": {"agree": 8, "disagree": 0, "too_close_to_tell": 2}}, "r²SCAN+rVV10 against rev-vdW-DF2": {"on_each_member's_sign": {"agree": 5, "disagree": 0}, "on_each_pair's_order": {"agree": 8, "disagree": 0, "too_close_to_tell": 2}, "mean_difference": -0.112, "mean_absolute_difference_as_percent_of_the_mean_size": 4.7, "mean_absolute_difference_in_changes_between_members_as_percent_of_their_mean_size": 11.5}, "optB88-vdW against rev-vdW-DF2": {"on_each_member's_sign": {"agree": 5, "disagree": 0}, "on_each_pair's_order": {"agree": 8, "disagree": 0, "too_close_to_tell": 2}, "mean_difference": -0.4, "mean_absolute_difference_as_percent_of_the_mean_size": 16.8, "mean_absolute_difference_in_changes_between_members_as_percent_of_their_mean_size": 19.9}, "BEEF-vdW against rev-vdW-DF2": {"on_each_member's_sign": {"agree": 5, "disagree": 0}, "on_each_pair's_order": {"agree": 8, "disagree": 0, "too_close_to_tell": 2}, "mean_difference": 0.668, "mean_absolute_difference_as_percent_of_the_mean_size": 28.1, "mean_absolute_difference_in_changes_between_members_as_percent_of_their_mean_size": 18.9}}}, {"quantity": "the change of work function, in eV", "methods_and_checks": ["Plane-wave PAW DFT in VASP 6.6.1, at 0 K with no vibrations. rev-vdW-DF2 relaxed the structures, and r²SCAN+rVV10, optB88-vdW and BEEF-vdW are single points on those. These calculations missed our marks against measured monolayers, as their changes of work function are off by 69 to 87%, mostly too negative, and their energies are unchecked. A second, harder search of 55 random layers found a packing over 0.1 eV lower for 3 of them, by up to 0.3 eV (16%). It moved their changes of work function, which depend strongly on the packing, by about 0.14 eV (12%) on average, and by up to 1.6 eV."], "members": [{"member": "R–COOH → RCOO* + ½ H₂", "rev-vdW-DF2": -1.43, "r²SCAN+rVV10": -1.44, "optB88-vdW": -1.38, "BEEF-vdW": -1.29}, {"member": "R–C≡CH → RCC* + ½ H₂", "rev-vdW-DF2": -1.26, "r²SCAN+rVV10": -1.3, "optB88-vdW": -1.2, "BEEF-vdW": -1.14}, {"member": "R–NH₂ → RNH₂*", "rev-vdW-DF2": -3.18, "r²SCAN+rVV10": -3.27, "optB88-vdW": -3.17, "BEEF-vdW": -3.05}, {"member": "R–OH → RO* + ½ H₂", "rev-vdW-DF2": -2.18, "r²SCAN+rVV10": -2.22, "optB88-vdW": -2.16, "BEEF-vdW": -2.09}, {"member": "R–SH → RS* + ½ H₂", "rev-vdW-DF2": -1.44, "r²SCAN+rVV10": -1.45, "optB88-vdW": -1.39, "BEEF-vdW": -1.31}], "agreement": {"margin": 0.3, "all methods": {"on_each_member's_sign": {"agree": 5, "disagree": 0}, "on_each_pair's_order": {"agree": 7, "disagree": 0, "too_close_to_tell": 3}}, "r²SCAN+rVV10 against rev-vdW-DF2": {"on_each_member's_sign": {"agree": 5, "disagree": 0}, "on_each_pair's_order": {"agree": 7, "disagree": 0, "too_close_to_tell": 3}, "mean_difference": -0.038, "mean_absolute_difference_as_percent_of_the_mean_size": 2.0, "mean_absolute_difference_in_changes_between_members_as_percent_of_their_mean_size": 4.1}, "optB88-vdW against rev-vdW-DF2": {"on_each_member's_sign": {"agree": 5, "disagree": 0}, "on_each_pair's_order": {"agree": 7, "disagree": 0, "too_close_to_tell": 3}, "mean_difference": 0.038, "mean_absolute_difference_as_percent_of_the_mean_size": 2.0, "mean_absolute_difference_in_changes_between_members_as_percent_of_their_mean_size": 2.8}, "BEEF-vdW against rev-vdW-DF2": {"on_each_member's_sign": {"agree": 5, "disagree": 0}, "on_each_pair's_order": {"agree": 7, "disagree": 0, "too_close_to_tell": 3}, "mean_difference": 0.122, "mean_absolute_difference_as_percent_of_the_mean_size": 6.4, "mean_absolute_difference_in_changes_between_members_as_percent_of_their_mean_size": 2.4}}}]}